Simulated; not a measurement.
{"formula": "YMg4Ni2", "space_group": "P4_2/mnm", "property": "plasma frequency and Fermi velocity", "method": {"name": "r²SCAN", "program": "The DFT code and BoltzTraP2 26.3.1", "known_error": "In our tests on 28 metals, its plasma frequencies missed the measured ones by 13% in the median and were mostly too high, most of all in the magnets Fe and FeSn, at 1.7 and 2.6 times the measured."}, "notes": ["BoltzTraP2 interpolated the bands from 1305 irreducible k-points. The sums over the Fermi surface are at 300 K, without spin–orbit coupling. The plasma frequency is Drude's, unscreened. All electrons are taken to have one mean free path λ, which isn't calculated. Correlations that make electrons heavier are left out."], "structure": {"cell": {"a": 7.82, "c": 4.376}, "sites": [["Y", "2a", 0, 0, 0], ["Mg", "8i", 0.1696, 0.5805, 0], ["Ni", "4f", 0.2546, 0.2546, 0]], "relaxed_in": "r²SCAN", "starting_structure": "a guess, made by putting other elements into a known structure and scaling its cell"}, "values": {"plasma_frequency_eV": 4.2, "rms_fermi_velocity_1e5_m_per_s": 4.75, "resistivity_times_mean_free_path_1e-16_ohm_m2": 14.4, "lowest_plasma_frequency_eV": 3.74, "highest_plasma_frequency_eV": 4.99, "resistivity_times_mean_free_path_along_best_axis_1e-16_ohm_m2": 10.5, "resistivity_times_mean_free_path_along_worst_axis_1e-16_ohm_m2": 17.6}, "ground_state": {"method": "r²SCAN", "program": "dft", "energy_above_hull_meV_per_atom": 90, "magnetic_order": "none"}, "notes_on_the_results": {"notes": ["The plasma frequency is 3.74 eV in the ab plane and 4.99 along c, with a root mean square of 4.20. On their own k-mesh, these sums have 0.57 states per eV and atom at the Fermi level.", "The resistivity times λ is 17.6 × 10⁻¹⁶ Ω m² in the ab plane and 10.5 along c, with a harmonic mean of 14.4."]}, "run_times": {"this_property": ["r²SCAN single point with band energies (14 atoms, 160 k-points, bands at 40 k-points): 19 s on 4 vCPUs (AMD EPYC).", "r²SCAN single point with band energies, 9 runs (14 atoms, 160 k-points): from 12 s (bands at 90 k-points) to 28 s (bands at 652 k-points) on 16 vCPUs (AMD EPYC), summing to 2.9 min.", "BoltzTraP2, band interpolation and Boltzmann transport, 5 runs (14 atoms, 10 bands): from 3 s (40 irreducible k-points) to 14 s (1,305 irreducible k-points) on 4 vCPUs (AMD EPYC), summing to 31 s.", "Together these used 50 vCPU-minutes."]}}